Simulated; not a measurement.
{"formula": "Ca6V2N6H", "space_group": "R-3", "property": "Bader charges", "method": {"name": "r²SCAN, with Bader's analysis of the density", "program": "our DFT code", "known_error": "In our tests on over 100 crystals, our DFT code's and VASP's mean charges of an element differed by 0.01 e in the median, and by about 0.3 e at most, in perchlorates, where our DFT code's match a calculation with all the electrons."}, "notes": ["A Bader charge is not an oxidation state: in a salt it's usually smaller, and in an alloy it also counts how the atoms share the space.", "Our own script averages the atoms' charges, and gives any maximum of the density on a bond between two like atoms of a non-metal or metalloid to those atoms.", "The remaining notes are on the crystal's structure and ground state.", "r²SCAN can choose the wrong magnetic order, or give one to a crystal that really has none."], "caution": "The crystal's structure or ground state is in some doubt; see the notes after the results.", "structure": {"cell": {"a": 9.055, "c": 9.32}, "sites": [["Ca", "18f", 0.0549, 0.2716, 0.157], ["V", "6c", 0, 0, 0.3664], ["N", "18f", 0.0458, 0.2127, 0.6844], ["H", "3a", 0, 0, 0]], "relaxed_in": "r²SCAN", "starting_structure": "a guess, made by putting other elements into another crystal's structure, and relaxing or resizing it with learned potentials"}, "values": {"mean_charges_e": {"Ca": 1.46, "V": 1.37, "N": -1.78, "H": -0.8}, "mean_basin_volumes_Å3": {"Ca": 12.8, "V": 10.8, "N": 17.9, "H": 14.9}}, "ground_state": {"method": "r²SCAN", "program": "our DFT code", "energy_above_hull_meV_per_atom": 0, "magnetic_order": "antiferromagnetic"}, "notes_on_the_results": {"notes": ["The remaining notes are on the crystal's structure and ground state.", "In its magnetic order, a distortion strains the crystal by up to 0.8% and shifts atoms by up to 0.05 Å, which is averaged out in the structure that is given.", "In r²SCAN, a gap as narrow as this crystal's is often half the real one, or less."]}, "run_times": {"this_property": ["Our DFT code, r²SCAN single point with Bader charges (30 atoms, 216 k-points, spin-polarised): 2.5 min on 16 vCPUs (Intel Xeon)."]}}